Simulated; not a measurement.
{"formula": "Ti5V7", "space_group": "P-3m1", "property": "orbital make-up of the electronic states", "method": {"name": "r²SCAN, with Löwdin's projections of the states", "program": "our DFT code", "known_error": "In our tests on 61 crystals, our DFT code and VASP agreed within 0.05 eV on a centre and 1 point on a share nine times in ten, but another choice of orbitals often changes a share by 10 to 60% of itself, and typically moves a centre by 0.1 eV, or by 0.3 for an early metal's d and 0.7 for a metal's p."}, "notes": ["Our DFT code projects the states on free atoms' orbitals, made orthogonal by Löwdin's method, and our own script averages over energy, so counts and shares are approximate.", "A shell's centre is the mean energy of the middle 80% of its filled states, over all its element's atoms, and its marks are the means around their 10% and 90% points. Its count includes its share of the bonds, so a formally empty shell has one too.", "Energies are from the Fermi level, and states are counted down to −17 eV. A shell may have gaps between its marks, so its centre is a mean and needn't be a level. Weight in a distant band can pull a mark far out, and the centre too.", "Densities of states are of both spins, and are converged to about 5%, except beside narrow peaks and in dips. Those at the Fermi level are averaged over about 0.1 eV, so beside a steep edge they take in its tail.", "The rest of the states lies in shells that aren't named, such as most elements' outer s, or in no orbital, as between the atoms. Most metals' empty p shells aren't projected on, so their neighbours' counts and shares take in part of that weight.", "The remaining notes are on the crystal's structure and ground state.", "r²SCAN can give a metal moments that are too large, or that the real one lacks, and can choose the wrong order."], "caution": "The crystal's structure or ground state is in some doubt; see the notes after the results.", "structure": {"cell": {"a": 5.054, "c": 8.339}, "sites": [["Ti", "1a", 0, 0, 0], ["Ti", "2d", "1/3", "2/3", 0.0608], ["Ti", "2d", "1/3", "2/3", 0.4406], ["V", "1b", 0, 0, 0.5], ["V", "6i", 0.1729, 0.8271, 0.742]], "relaxed_in": "r²SCAN", "starting_structure": "a guess, made by putting other elements into another crystal's structure, and relaxing or resizing it with learned potentials"}, "values": {"filled_shells": {"Ti 3d": {"electrons_per_atom": 2.9, "centre_eV": -0.97, "lower_mark_eV": -2.6, "upper_mark_eV": -0.1}, "V 3d": {"electrons_per_atom": 4.0, "centre_eV": -1.3, "lower_mark_eV": -2.7, "upper_mark_eV": -0.3}}, "states_at_the_fermi_level_per_eV_per_atom": 1.34, "mean_states_per_eV_per_atom_in_ranges_from_the_fermi_level": {"−1.5 to 0 eV": 1.73, "−0.3 to 0 eV": 1.93, "0 to 0.3 eV": 1.18, "0 to 1.5 eV": 0.95}, "shares_at_the_fermi_level_percent": {"Ti 3d": 47, "V 3d": 39, "the rest": 14}, "states_at_the_fermi_level_per_eV_per_atom_of_its_element": {"Ti 3d": 1.51, "V 3d": 0.9}}, "ground_state": {"method": "r²SCAN", "program": "our DFT code", "energy_above_hull_meV_per_atom": 129, "magnetic_order": "antiferromagnetic", "kind_of_order_is_decided_in_this_method": false}, "notes_on_the_results": {"notes": ["Within 1.5 eV of the Fermi level the density of states, per eV and atom and averaged over about 0.1 eV, is highest (2.22) at −0.40 eV. It stays above half of that from −1.48 to +0.38 eV. Within 1.5 eV of the Fermi level it is lowest (0.59) at +0.90 eV.", "The remaining notes are on the crystal's structure and ground state.", "The magnetic order is undecided, since the lowest states are too close to rank with confidence.", "In its magnetic order, a distortion strains the crystal by up to 1.0% and shifts atoms by up to 0.02 Å, which is averaged out in the structure that is given."]}, "run_times": {"this_property": ["Our DFT code, r²SCAN single point with density of states (24 atoms, 245 k-points, 1,764-point k-mesh for the density of states, spin-polarised): 4.0 min on 16 vCPUs (AMD EPYC)."]}}